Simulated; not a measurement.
{"material": "P2₁/m HfTe₃(001) on R-3m NaErS₂(10-14)", "family": "metals on semiconductors and insulators", "design": {"substrate": "NaErS2", "film": "HfTe3", "fit": 1}, "method": "One abrupt interface between two stoichiometric slabs in vacuum, at 0 K, with the film strained to the substrate. Indices are on the axes of each space group's standard setting. Each crystal was relaxed beforehand in r²SCAN+rVV10 in VASP. The learned potential PET-MAD ranked its faces and endings, and with D3 chose the arrangement, and but for magnetic metals and some other magnets set the film's thinning and inner displacements and each slab's far face, which DFT holds as they are. r²SCAN+rVV10 in our DFT code (PAW, 480 eV, dipole correction) relaxed up to 6 Å on each side of the interface, and the same atoms of each slab alone, for up to three pairs of endings. The values are those of the pair with the highest work of separation less the cost of its two cuts, which is the potential's less what the bare slabs gain in DFT. Band edges are those of the unstrained bulk crystals in HSE06, plus any spin–orbit shift from r²SCAN in VASP, lined up by the atoms' potentials in each slab's middle, and followed to the interface along any field there.", "check_against_measurements": {"summary": "The barriers were compared with published measurements on 249 pairs, whatever face was measured and with a pair's two barriers related by its measured gap, and were 0.45 eV off for electrons and 0.53 for holes (root mean square), with the largest misses on wide gaps. Their differences between two substrates under one metal beat predicting none, though for electrons only narrowly without the gaps of over 5 eV, but those between two metals on one substrate didn't: they were 0.44 eV off against 0.38, though 70% of those measured at 0.2 eV or more had the right sign. The works were compared with those of 62 pairs, mostly from liquid drops on ceramics or glass and then raised by 28% (the median by which the solid metals' calculated surface energies exceed their liquids' measured surface tensions), and were 0.76 J/m² too high on average, most of all on nitrides, SiC and diamond, and their differences were worse than predicting none (1.04 against 0.54 J/m²). The dipole is unchecked. Where two metals' barriers were calculated to differ by 0.65 eV or more, the measured difference was typically a third of that, so a ranking of metals is the calculation's, and may not hold in real contacts. The 25 electron barriers that were calculated at 0.6 eV or less, with 1.5 eV or more for holes, were 0.5 eV too low on average. About a fifth of the library was added after this comparison: most of its magnets, ordered alloys and semimetals, every crystal of over 24 atoms, and those with Pr, Nd or a noble gas. Eleven electron barriers with those metals, seven of them Cr's, were then 0.77 eV off, or 0.43 without Cr on BN, which was 2.2 eV too low. Three more were stopped unfinished.", "properties": {"electron barrier": {"bar": "missed, with an error in a change of substrate of 0.63 eV, against a bar of 0.40 and 1.31 for predicting no change", "least_change_taken_as_resolved": "0.65 eV"}, "hole barrier": {"bar": "missed, with an error in a change of substrate of 0.80 eV, against a bar of 0.40 and 1.71 for predicting no change", "least_change_taken_as_resolved": "0.8 eV"}}, "failed": {"a barrier's change between two metals on one substrate": "an error of 0.44 eV, against a bar of 0.40 and 0.38 for predicting no change", "work of separation": "an error in a change of 1.04 J/m², against a bar of 0.45 and 0.54 for predicting no change"}}, "known_limit": "Against measurements of liquid metals on crystals with a gap, this method's works of separation did worse than predicting no change. They are those of ideal, clean faces, and can be many times the measured ones, above all on diamond, SiC and nitrides. Where our DFT code holds a lanthanide's 4f shell in the core, it uses pslibrary's PAW files with an added f projector. That projector was set by agreement with VASP, so a repeat in VASP isn't wholly independent.", "warnings": ["The 4f electrons of Er are held in the core, as for a trivalent atom, by pslibrary's PAW files with an added f projector that was set by agreement with VASP.", "Nothing tests how far the two crystals would react in time, or whether this interface could be grown. Other faces, endings or oxygen contents can give very different values."], "substrate": {"formula": "NaErS2", "space_group": "R-3m", "lattice_lengths_A": [3.914, 3.914, 19.637], "face": "(10-14)", "cells_in_the_ending": 1, "outer_planes_before_relaxing": "NaErS₂, NaErS₂ at 2.9 Å", "on_the_relaxed_bare_face": "each element's outermost atom lies at a depth of 0.0 Å for S, 0.1 Å for Na and 0.3 Å for Er", "hse06_gap_eV": 3.14, "r2scan_rvv10_gap_without_spin_orbit_coupling_eV": 2.64, "spin_orbit_coupling_included": true, "bare_ionisation_energy_eV": 5.76, "bare_electron_affinity_eV": 2.62}, "film": {"formula": "HfTe3", "space_group": "P2_1/m", "lattice_lengths_A": [5.902, 3.93, 10.174], "face": "(001)", "cells_in_the_ending": 1, "outer_planes_before_relaxing": "Te₂, Hf at 1.7 Å, Te at 2.8 Å", "on_the_relaxed_bare_face": "each element's outermost atom lies at a depth of 0.0 Å for Te and 1.7 Å for Hf", "note": "The lattice lengths are the unstrained crystal's, and the bare levels the strained film's.", "bare_work_function_eV": 4.99}, "fit": "4 cells of HfTe₃(001) on 3 of NaErS₂(10-14), with [010] along [20-2-1], in 93.4 Å² and 148 atoms; the film is strained by +1.2% and −0.5% in the plane and −0.1% along its normal", "values": {"electron_barrier_eV": 2.53, "hole_barrier_eV": 0.61, "work_of_separation_J_per_m2": 0.39, "shortest_distance_across_A": 3.35, "interface_dipole_eV": -0.17}, "standard_errors": {}, "definitions": {"electron_barrier_eV": "The substrate's conduction edge less the Fermi level.", "hole_barrier_eV": "The Fermi level less the substrate's valence edge.", "work_of_separation_J_per_m2": "The energy to part the interface into two relaxed slabs, with the film still strained.", "shortest_distance_across_A": "The shortest distance between an atom of the substrate and one of the film.", "interface_dipole_eV": "How far joining raises the film's levels against the substrate's, from where a common vacuum level puts them."}, "search": ["the learned potential PET-MAD, with D3's dispersion, relaxed 32 placings, and has a work of separation of 0.46 J/m² for this one", "NaErS₂ ends, before relaxing and in one cell of its face, in NaErS₂, NaErS₂ at 2.9 Å", "HfTe₃ ends, before relaxing and in one cell of its face, in Te₂, Hf at 1.7 Å, Te at 2.8 Å", "the potential has no spin, and was given Y in place of Er"], "other_endings": [], "bonding": "shortest distance across 3.35 Å (Te–Na, the film's atom first); contacts within 1.17 times their covalent radii and 0.7 Å of both atoms' shortest: Te–Na 3.2 per nm² at 3.35–3.48 Å, Te–Er 3.2 per nm² at 3.43–3.57 Å", "structure": {"cell_A": [[0.0, 7.954, 0.0], [-11.742, 0.0, 0.0], [0.0, 0.0, 50.4]], "symbols": "S Na Er S S Na Er S S Na Er S S Na Er S S Na Er S S Na Er S S Na Er S S Na Er S S Na Er S S Na Er S S Na Er S S Na Er S S Na Er S S Na Er S S Na Er S S Na Er S S Na Er S S Na Er S S Na Er S S Na Er S S Na Er S Te Te Hf Te Te Hf Te Te Te Te Hf Te Te Hf Te Te Te Te Hf Te Te Hf Te Te Te Te Hf Te Te Hf Te Te Te Te Hf Te Te Hf Te Te Te Te Hf Te Te Hf Te Te Te Te Hf Te Te Hf Te Te Te Te Hf Te Te Hf Te Te", "substrate_atoms": 84, "positions_from_the_learned_potential_A": [[-5.87, 6.4, 6.71], [-7.83, 4.33, 6.83], [-7.83, 0.22, 7.0], [-5.87, 2.15, 6.91], [-7.83, 0.38, 9.65], [-5.87, 6.24, 9.64], [-5.87, 2.31, 9.65], [-7.83, 4.18, 9.74], [-5.87, 2.35, 12.41], [-7.83, 0.25, 12.49], [-7.83, 4.23, 12.49], [-5.87, 6.1, 12.57], [-7.83, 4.28, 15.2], [-5.87, 2.18, 15.28], [-5.87, 6.15, 15.28], [-7.83, 0.07, 15.36], [-5.87, 6.21, 17.99], [-7.83, 4.1, 18.07], [-7.83, 0.13, 18.07], [-5.87, 2.0, 18.15], [-7.83, 0.16, 20.81], [-5.87, 6.03, 20.95], [-5.87, 2.05, 20.94], [-7.82, 3.95, 20.98], [-5.85, 2.15, 23.64], [-7.83, 7.95, 23.75], [-7.82, 4.08, 23.7], [-5.86, 5.9, 23.79], [-1.95, 6.4, 6.71], [-3.91, 4.33, 6.83], [-3.91, 0.22, 7.0], [-1.96, 2.15, 6.91], [-3.91, 0.38, 9.65], [-1.96, 6.24, 9.64], [-1.96, 2.31, 9.65], [-3.91, 4.18, 9.74], [-1.96, 2.35, 12.41], [-3.91, 0.25, 12.49], [-3.91, 4.23, 12.49], [-1.96, 6.1, 12.57], [-3.91, 4.28, 15.2], [-1.96, 2.18, 15.28], [-1.96, 6.15, 15.28], [-3.91, 0.07, 15.36], [-1.96, 6.21, 17.99], [-3.91, 4.1, 18.07], [-3.91, 0.13, 18.07], [-1.96, 2.0, 18.15], [-3.91, 0.16, 20.8], [-1.95, 6.04, 20.92], [-1.95, 2.05, 20.93], [-3.91, 3.95, 20.92], [-1.96, 2.15, 23.62], [-3.9, 0.02, 23.7], [-3.9, 4.11, 23.63], [-1.95, 5.9, 23.73], [-9.78, 6.4, 6.71], [-11.74, 4.33, 6.83], [-11.74, 0.22, 7.0], [-9.78, 2.15, 6.91], [-11.74, 0.38, 9.65], [-9.79, 6.24, 9.64], [-9.79, 2.31, 9.65], [-0.0, 4.18, 9.74], [-9.78, 2.35, 12.41], [-11.74, 0.25, 12.49], [-11.74, 4.23, 12.49], [-9.78, 6.1, 12.57], [-11.74, 4.28, 15.2], [-9.78, 2.18, 15.28], [-9.78, 6.15, 15.28], [-11.74, 0.07, 15.36], [-9.78, 6.21, 17.99], [-11.74, 4.1, 18.07], [-11.74, 0.13, 18.07], [-9.78, 2.0, 18.15], [-11.74, 0.16, 20.8], [-9.77, 6.04, 20.97], [-9.78, 2.05, 20.94], [-11.74, 3.95, 20.96], [-9.79, 2.15, 23.65], [-11.73, 0.0, 23.73], [-0.01, 4.09, 23.67], [-9.79, 5.89, 23.8], [-8.17, 5.96, 43.69], [-5.34, 5.94, 43.68], [-6.76, 7.94, 42.04], [-3.82, 7.94, 40.87], [-6.76, 5.95, 39.86], [-3.82, 5.95, 38.7], [-5.24, 0.01, 37.07], [-8.3, 7.91, 37.02], [-6.75, 5.99, 33.66], [-3.93, 5.91, 33.62], [-5.35, 7.94, 31.98], [-8.28, 7.94, 30.85], [-5.35, 5.95, 29.8], [-8.28, 5.97, 28.66], [-3.84, 7.94, 26.97], [-6.87, 7.94, 26.99], [-2.3, 5.96, 43.69], [-11.21, 5.94, 43.68], [-0.89, 7.94, 42.04], [-9.69, 7.94, 40.87], [-0.89, 5.95, 39.86], [-9.69, 5.95, 38.7], [-11.11, 0.01, 37.07], [-2.43, 7.91, 37.02], [-0.88, 5.99, 33.66], [-9.8, 5.91, 33.62], [-11.22, 7.94, 31.98], [-2.41, 7.94, 30.8], [-11.23, 5.95, 29.82], [-2.41, 5.96, 28.62], [-9.72, 7.94, 27.04], [-0.99, 7.93, 26.98], [-8.17, 1.98, 43.69], [-5.34, 1.97, 43.68], [-6.76, 3.96, 42.04], [-3.82, 3.96, 40.87], [-6.76, 1.97, 39.86], [-3.82, 1.97, 38.7], [-5.24, 3.99, 37.07], [-8.3, 3.93, 37.02], [-6.75, 2.02, 33.66], [-3.93, 1.93, 33.62], [-5.35, 3.96, 31.98], [-8.28, 3.96, 30.82], [-5.35, 1.97, 29.81], [-8.28, 1.94, 28.67], [-3.86, 3.96, 26.95], [-6.88, 3.95, 26.98], [-2.3, 1.98, 43.69], [-11.21, 1.97, 43.68], [-0.89, 3.96, 42.04], [-9.69, 3.96, 40.87], [-0.89, 1.97, 39.86], [-9.69, 1.97, 38.7], [-11.11, 3.99, 37.07], [-2.43, 3.93, 37.02], [-0.88, 2.02, 33.66], [-9.8, 1.93, 33.62], [-11.22, 3.96, 31.98], [-2.41, 3.96, 30.78], [-11.23, 1.96, 29.82], [-2.41, 1.95, 28.62], [-9.73, 3.95, 27.12], [-0.97, 3.95, 26.99]], "relaxed_positions_A": [[-5.87, 6.4, 6.71], [-7.83, 4.33, 6.83], [-7.83, 0.22, 7.0], [-5.87, 2.15, 6.91], [-7.83, 0.38, 9.65], [-5.87, 6.24, 9.64], [-5.87, 2.31, 9.65], [-7.83, 4.18, 9.74], [-5.87, 2.35, 12.41], [-7.83, 0.25, 12.49], [-7.83, 4.23, 12.49], [-5.87, 6.1, 12.57], [-7.83, 4.28, 15.2], [-5.87, 2.18, 15.28], [-5.87, 6.15, 15.28], [-7.83, 0.07, 15.36], [-5.87, 6.21, 17.99], [-7.83, 4.1, 18.07], [-7.83, 0.13, 18.07], [-5.87, 2.0, 18.15], [-7.83, 0.18, 20.79], [-5.87, 6.04, 20.89], [-5.87, 2.03, 20.88], [-7.83, 3.92, 20.92], [-5.86, 2.15, 23.59], [-7.83, 7.93, 23.64], [-7.82, 4.06, 23.55], [-5.86, 5.83, 23.76], [-1.95, 6.4, 6.71], [-3.91, 4.33, 6.83], [-3.91, 0.22, 7.0], [-1.96, 2.15, 6.91], [-3.91, 0.38, 9.65], [-1.96, 6.24, 9.64], [-1.96, 2.31, 9.65], [-3.91, 4.18, 9.74], [-1.96, 2.35, 12.41], [-3.91, 0.25, 12.49], [-3.91, 4.23, 12.49], [-1.96, 6.1, 12.57], [-3.91, 4.28, 15.2], [-1.96, 2.18, 15.28], [-1.96, 6.15, 15.28], [-3.91, 0.07, 15.36], [-1.96, 6.21, 17.99], [-3.91, 4.1, 18.07], [-3.91, 0.13, 18.07], [-1.96, 2.0, 18.15], [-3.92, 0.18, 20.78], [-1.96, 6.04, 20.88], [-1.96, 2.03, 20.87], [-3.92, 3.92, 20.89], [-1.96, 2.15, 23.58], [-3.91, -0.03, 23.61], [-3.91, 4.06, 23.51], [-1.96, 5.84, 23.72], [-9.78, 6.4, 6.71], [-11.74, 4.33, 6.83], [-11.74, 0.22, 7.0], [-9.78, 2.15, 6.91], [-11.74, 0.38, 9.65], [-9.79, 6.24, 9.64], [-9.79, 2.31, 9.65], [-0.0, 4.18, 9.74], [-9.78, 2.35, 12.41], [-11.74, 0.25, 12.49], [-11.74, 4.23, 12.49], [-9.78, 6.1, 12.57], [-11.74, 4.28, 15.2], [-9.78, 2.18, 15.28], [-9.78, 6.15, 15.28], [-11.74, 0.07, 15.36], [-9.78, 6.21, 17.99], [-11.74, 4.1, 18.07], [-11.74, 0.13, 18.07], [-9.78, 2.0, 18.15], [-11.74, 0.18, 20.78], [-9.78, 6.04, 20.9], [-9.78, 2.03, 20.88], [-11.74, 3.92, 20.91], [-9.79, 2.15, 23.6], [-11.74, -0.03, 23.64], [-0.02, 4.06, 23.53], [-9.79, 5.82, 23.8], [-8.17, 5.94, 43.71], [-5.33, 5.93, 43.7], [-6.76, 7.92, 42.06], [-3.82, 7.92, 40.89], [-6.75, 5.94, 39.88], [-3.81, 5.93, 38.72], [-5.24, -0.0, 37.09], [-8.29, 7.9, 37.03], [-6.75, 5.98, 33.68], [-3.92, 5.89, 33.64], [-5.35, 7.92, 32.0], [-8.28, 7.92, 30.86], [-5.34, 5.93, 29.83], [-8.27, 5.94, 28.71], [-3.81, 7.92, 26.96], [-6.9, 7.92, 26.98], [-2.3, 5.94, 43.71], [-11.21, 5.93, 43.7], [-0.89, 7.92, 42.06], [-9.69, 7.92, 40.89], [-0.88, 5.94, 39.88], [-9.68, 5.93, 38.72], [-11.11, -0.0, 37.09], [-2.42, 7.9, 37.03], [-0.88, 5.98, 33.68], [-9.79, 5.89, 33.64], [-11.22, 7.92, 32.0], [-2.41, 7.92, 30.83], [-11.23, 5.94, 29.84], [-2.42, 5.94, 28.67], [-9.67, 7.92, 27.04], [-1.03, 7.92, 26.96], [-8.17, 1.97, 43.71], [-5.33, 1.95, 43.7], [-6.76, 3.95, 42.06], [-3.82, 3.95, 40.89], [-6.75, 1.96, 39.88], [-3.81, 1.96, 38.72], [-5.24, 3.98, 37.09], [-8.29, 3.92, 37.03], [-6.75, 2.0, 33.68], [-3.92, 1.92, 33.64], [-5.35, 3.94, 32.0], [-8.27, 3.94, 30.85], [-5.34, 1.96, 29.83], [-8.27, 1.94, 28.71], [-3.82, 3.94, 26.94], [-6.92, 3.94, 26.94], [-2.3, 1.97, 43.71], [-11.21, 1.95, 43.7], [-0.89, 3.95, 42.06], [-9.69, 3.95, 40.89], [-0.88, 1.96, 39.88], [-9.68, 1.96, 38.72], [-11.11, 3.98, 37.09], [-2.42, 3.92, 37.03], [-0.88, 2.0, 33.68], [-9.79, 1.92, 33.64], [-11.22, 3.94, 32.0], [-2.41, 3.94, 30.81], [-11.23, 1.95, 29.84], [-2.42, 1.94, 28.66], [-9.7, 3.94, 27.13], [-1.03, 3.95, 26.95]], "largest_force_eV_per_A": 0.011}, "run_times": ["structure search with the learned potential PET-MAD and D3 (148 atoms): 182 s on 16 vCPUs (AMD EPYC).", "r²SCAN+rVV10 potentials and edges of a bulk crystal in our DFT code (4 atoms): 5 s on 16 vCPUs (AMD EPYC).", "HSE06 band edges of a bulk crystal in our DFT code (4 atoms): 14 s on 16 vCPUs (AMD EPYC).", "r²SCAN+rVV10 relaxation of a slab in our DFT code, 3 runs (64 to 148 atoms): 142 to 1,089 s each on 16 vCPUs (Intel Xeon).", "r²SCAN+rVV10 single point of a slab in our DFT code, 3 runs (64 to 148 atoms): 145 to 1,218 s each on 16 vCPUs (Intel Xeon)."]}